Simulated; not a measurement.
{"formula": "HgAlIO6", "space_group": "P-31c", "property": "Bader charges", "method": {"name": "r²SCAN, with Bader's analysis of the density", "program": "our DFT code", "known_error": "In our tests on over 100 crystals, our DFT code's and VASP's mean charges of an element differed by 0.01 e in the median, and by about 0.3 e at most, in perchlorates, where our DFT code's match a calculation with all the electrons."}, "notes": ["A Bader charge is not an oxidation state: in a salt it's usually smaller, and in an alloy it also counts how the atoms share the space.", "Our own script averages the atoms' charges, and gives any maximum of the density on a bond between two like atoms of a non-metal or metalloid to those atoms.", "The values leave out spin–orbit coupling.", "The remaining notes are on the crystal's structure and ground state.", "The gap in r²SCAN is typically 20 to 30% too narrow, by our tests."], "structure": {"cell": {"a": 5.034, "c": 9.968}, "sites": [["Hg", "2b", 0, 0, 0], ["Al", "2c", "1/3", "2/3", 0.25], ["I", "2d", "2/3", "1/3", 0.25], ["O", "12i", 0.0031, 0.377, 0.6453]], "relaxed_in": "r²SCAN", "starting_structure": "a guess, made by putting other elements into another crystal's structure, and relaxing or resizing it with learned potentials"}, "values": {"mean_charges_e": {"Hg": 1.28, "Al": 2.59, "I": 3.63, "O": -1.25}, "mean_basin_volumes_Å3": {"Hg": 17.9, "Al": 3.2, "I": 8.5, "O": 13.3}}, "ground_state": {"method": "r²SCAN", "program": "our DFT code", "energy_above_hull_meV_per_atom": 0, "magnetic_order": "none"}, "run_times": {"this_property": ["Our DFT code, r²SCAN single point with Bader charges (18 atoms, 256 k-points): 33 s on 4 vCPUs (Intel Xeon)."]}}